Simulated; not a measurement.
{"formula": "Ba5GaSi2", "space_group": "I4/mcm", "property": "Bader charges", "method": {"name": "r²SCAN, with Bader's analysis of the density", "program": "our DFT code", "known_error": "In our tests on over 100 crystals, our DFT code's and VASP's mean charges of an element differed by 0.01 e in the median, and by about 0.3 e at most, in perchlorates, where our DFT code's match a calculation with all the electrons."}, "notes": ["A Bader charge is not an oxidation state: in a salt it's usually smaller, and in an alloy it also counts how the atoms share the space.", "Our own script averages the atoms' charges, and gives any maximum of the density on a bond between two like atoms of a non-metal or metalloid to those atoms.", "Electrons between the atoms, as in an electride, count as an atom's unless the density has a maximum there.", "The remaining notes are on the crystal's structure and ground state.", "r²SCAN can give a metal moments that are too large, or that the real one lacks, and can choose the wrong order."], "caution": "The crystal's structure or ground state is in some doubt; see the notes after the results.", "values": {"mean_charges_e": {"Ba": 1.03, "Ga": -1.91, "Si": -1.61}, "mean_basin_volumes_Å3": {"Ba": 35.3, "Ga": 58.0, "Si": 39.4}, "electrons_outside_the_atoms_per_formula_unit": 0.03}, "structure": {"cell": {"a": 8.562, "c": 17.149}, "sites": [["Ba", "4c", 0, 0, 0], ["Ba", "16l", 0.1787, 0.6787, 0.1376], ["Ga", "4a", 0, 0, 0.25], ["Si", "8h", 0.399, 0.899, 0]], "relaxed_in": "r²SCAN", "starting_structure": "a guess, made by putting other elements into a known structure and scaling its cell"}, "ground_state": {"method": "r²SCAN", "program": "our DFT code", "energy_above_hull_meV_per_atom": 37, "magnetic_order": "ferromagnetic", "kind_of_order_is_decided_in_this_method": false}, "notes_on_the_results": {"notes": ["The density has maxima away from the nuclei, whose 0.03 electrons per formula unit belong to no atom.", "The remaining notes are on the crystal's structure and ground state.", "The magnetic order is undecided, since the lowest states are too close to rank with confidence."]}, "run_times": {"this_property": ["Our DFT code, r²SCAN single point with Bader charges (16 atoms, 128 k-points, spin-polarised): 60 s on 16 vCPUs (AMD EPYC)."]}}